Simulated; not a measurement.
{"formula": "Ru3Al2Si3", "space_group": "P-1", "property": "Bader charges", "method": {"name": "r²SCAN, with Bader's analysis of the density", "program": "our DFT code", "known_error": "In our tests on over 100 crystals, our DFT code's and VASP's mean charges of an element differed by 0.01 e in the median, and by about 0.3 e at most, in perchlorates, where our DFT code's match a calculation with all the electrons."}, "notes": ["Sites are numbered by element in the order of the structure's list, and are given only where an element's atoms differ by 0.05 e or more.", "A Bader charge is not an oxidation state: in a salt it's usually smaller, and in an alloy it also counts how the atoms share the space.", "Our own script averages the atoms' charges, and gives any maximum of the density on a bond between two like atoms of a non-metal or metalloid to those atoms.", "The remaining notes are on the crystal's structure and ground state.", "In an intermetallic compound, boride, carbide or silicide of a transition metal, the gap in r²SCAN can be too wide as well as too narrow."], "structure": {"cell": {"a": 4.756, "b": 6.635, "c": 7.817, "alpha": 102.7, "beta": 106.35, "gamma": 100.59}, "sites": [["Ru", "2i", 0.0399, 0.2886, 0.4217], ["Ru", "2i", 0.1372, 0.32, 0.0571], ["Ru", "2i", 0.3683, 0.0269, 0.2343], ["Al", "2i", 0.048, 0.643, 0.2681], ["Al", "2i", 0.4219, 0.6749, 0.0592], ["Si", "2i", 0.1891, 0.9771, 0.8884], ["Si", "2i", 0.2657, 0.0253, 0.5227], ["Si", "2i", 0.4589, 0.5848, 0.6484]], "relaxed_in": "r²SCAN", "starting_structure": "a guess, made by putting other elements into another crystal's structure, and relaxing or resizing it with learned potentials"}, "values": {"mean_charges_e": {"Ru": -1.73, "Al": 1.96, "Si": 0.42}, "charges_of_unlike_sites_e": {"Ru1": -1.2, "Ru2": -2.59, "Ru3": -1.39, "Al1": 1.88, "Al2": 2.04, "Si1": 0.35, "Si2": 0.57, "Si3": 0.33}, "mean_basin_volumes_Å3": {"Ru": 20.4, "Al": 6.2, "Si": 12.5}}, "ground_state": {"method": "r²SCAN", "program": "our DFT code", "energy_above_hull_meV_per_atom": 0, "magnetic_order": "none"}, "run_times": {"this_property": ["Our DFT code, r²SCAN single point with Bader charges (16 atoms, 192 k-points): 28 s on 16 vCPUs (AMD EPYC)."]}}